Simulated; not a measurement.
{"material": "P3₁21 IrGe₄(0001) on Fm-3m K₂S(111)", "family": "metals on semiconductors and insulators", "design": {"substrate": "K2S", "film": "IrGe4", "fit": 1}, "method": "One abrupt interface between two stoichiometric slabs in vacuum, at 0 K, with the film strained to the substrate. Indices are on the axes of each space group's standard setting. Each crystal was relaxed beforehand in r²SCAN+rVV10 in VASP. The learned potential PET-MAD ranked its faces and endings, and with D3 chose the arrangement, and but for magnetic metals and some other magnets set the film's thinning and inner displacements and each slab's far face, which DFT holds as they are. r²SCAN+rVV10 in our DFT code (PAW, 480 eV, dipole correction) relaxed up to 6 Å on each side of the interface, and the same atoms of each slab alone, for up to three pairs of endings. The values are those of the pair with the highest work of separation less the cost of its two cuts, which is the potential's less what the bare slabs gain in DFT. Band edges are those of the unstrained bulk crystals in HSE06, plus any spin–orbit shift from r²SCAN in VASP, lined up by the atoms' potentials in each slab's middle, and followed to the interface along any field there.", "check_against_measurements": {"summary": "The barriers were compared with published measurements on 249 pairs, whatever face was measured and with a pair's two barriers related by its measured gap, and were 0.45 eV off for electrons and 0.53 for holes (root mean square), with the largest misses on wide gaps. Their differences between two substrates under one metal beat predicting none, though for electrons only narrowly without the gaps of over 5 eV, but those between two metals on one substrate didn't: they were 0.44 eV off against 0.38, though 70% of those measured at 0.2 eV or more had the right sign. The works were compared with those of 62 pairs, mostly from liquid drops on ceramics or glass and then raised by 28% (the median by which the solid metals' calculated surface energies exceed their liquids' measured surface tensions), and were 0.76 J/m² too high on average, most of all on nitrides, SiC and diamond, and their differences were worse than predicting none (1.04 against 0.54 J/m²). The dipole is unchecked. Where two metals' barriers were calculated to differ by 0.65 eV or more, the measured difference was typically a third of that, so a ranking of metals is the calculation's, and may not hold in real contacts. The 25 electron barriers that were calculated at 0.6 eV or less, with 1.5 eV or more for holes, were 0.5 eV too low on average. About a fifth of the library was added after this comparison: most of its magnets, ordered alloys and semimetals, every crystal of over 24 atoms, and those with Pr, Nd or a noble gas. Eleven electron barriers with those metals, seven of them Cr's, were then 0.77 eV off, or 0.43 without Cr on BN, which was 2.2 eV too low. Three more were stopped unfinished.", "properties": {"electron barrier": {"bar": "missed, with an error in a change of substrate of 0.63 eV, against a bar of 0.40 and 1.31 for predicting no change", "least_change_taken_as_resolved": "0.65 eV"}, "hole barrier": {"bar": "missed, with an error in a change of substrate of 0.80 eV, against a bar of 0.40 and 1.71 for predicting no change", "least_change_taken_as_resolved": "0.8 eV"}}, "failed": {"a barrier's change between two metals on one substrate": "an error of 0.44 eV, against a bar of 0.40 and 0.38 for predicting no change", "work of separation": "an error in a change of 1.04 J/m², against a bar of 0.45 and 0.54 for predicting no change"}}, "known_limit": "Against measurements of liquid metals on crystals with a gap, this method's works of separation did worse than predicting no change. They are those of ideal, clean faces, and can be many times the measured ones, above all on diamond, SiC and nitrides. Our DFT code often warns that a k-mesh, which is shifted off Γ, lacks the crystal's symmetry. For 107 bulk crystals with that warning, the HSE06 gaps were within 0.1 eV of VASP's. Its effect on the slabs is untested.", "warnings": ["Nothing tests how far the two crystals would react in time, or whether this interface could be grown. Other faces, endings or oxygen contents can give very different values."], "caution": "Some of these results are doubtful; see the notes after them.", "substrate": {"formula": "K2S", "space_group": "Fm-3m", "lattice_lengths_A": [7.365, 7.365, 7.365], "face": "(111)", "cells_in_the_ending": 1, "outer_planes_before_relaxing": "K, S at 1.1 Å, K at 2.1 Å", "on_the_relaxed_bare_face": "each element's outermost atom lies at a depth of 0.0 Å for K and 1.1 Å for S", "hse06_gap_eV": 3.36, "r2scan_rvv10_gap_without_spin_orbit_coupling_eV": 2.68, "spin_orbit_coupling_included": false, "bare_ionisation_energy_eV": 3.84, "bare_electron_affinity_eV": 0.48}, "film": {"formula": "IrGe4", "space_group": "P3_121", "lattice_lengths_A": [6.206, 6.206, 7.779], "face": "(0001)", "cells_in_the_ending": 1, "outer_planes_before_relaxing": "Ge, Ir at 0.4 Å, Ge at 0.8 Å, Ge₂ at 1.7 Å", "on_the_relaxed_bare_face": "each element's outermost atom lies at a depth of 0.0 Å for Ge and 0.9 Å for Ir", "note": "The lattice lengths are the unstrained crystal's, and the bare levels the strained film's.", "bare_work_function_eV": 4.62}, "fit": "3 cells of IrGe₄(0001) on 4 of K₂S(111), with [01-10] along [10-1], in 94.0 Å² and 135 atoms; the film is strained by −3.1% and −3.1% in the plane and +2.2% along its normal", "values": {"electron_barrier_eV": 1.77, "hole_barrier_eV": 1.59, "work_of_separation_J_per_m2": 0.52, "shortest_distance_across_A": 2.31, "interface_dipole_eV": 2.37}, "standard_errors": {"work_of_separation_J_per_m2": 0.03, "electron_barrier_eV": 0.02, "hole_barrier_eV": 0.02, "interface_dipole_eV": 0.01, "shortest_distance_across_A": 0.01}, "definitions": {"electron_barrier_eV": "The substrate's conduction edge less the Fermi level.", "hole_barrier_eV": "The Fermi level less the substrate's valence edge.", "work_of_separation_J_per_m2": "The energy to part the interface into two relaxed slabs, with the film still strained.", "shortest_distance_across_A": "The shortest distance between an atom of the substrate and one of the film.", "interface_dipole_eV": "How far joining raises the film's levels against the substrate's, from where a common vacuum level puts them.", "standard_errors": "Rough allowances for tied endings, a field in a slab, charge in r²SCAN's bands or a semimetal's gap on the k-mesh. They aren't statistical, and leave out the method's own error."}, "search": ["the learned potential PET-MAD, with D3's dispersion, relaxed 48 placings of 3 pairs of endings, and has a work of separation of 0.57 J/m² for this one", "K₂S ends, before relaxing and in one cell of its face, in K, S at 1.1 Å, K at 2.1 Å", "IrGe₄ ends, before relaxing and in one cell of its face, in Ge, Ir at 0.4 Å, Ge at 0.8 Å, Ge₂ at 1.7 Å", "IrGe₄ is chiral, and the search may have laid it in either hand"], "other_endings": ["in the same DFT with IrGe₄ ending in Ge, Ge at 0.9 Å, Ir at 1.3 Å, Ge at 1.7 Å (the cut goes through a plane of Ge₂, and leaves it partly filled, with Ge), which ranks 0.03 J/m² behind: electron barrier 1.80 eV, hole barrier 1.55 eV, dipole +2.36 eV and work of separation 0.46 J/m², with a bare work function of 4.64 eV for IrGe₄ and Ge–S nearest across (its joined cell's furthest atom, of S, moved 0.91 Å)", "in the same DFT with IrGe₄ ending in Ge₂, Ge at 0.9 Å, Ir at 1.3 Å, Ge at 1.7 Å, which ranks 0.16 J/m² behind: electron barrier 1.87 eV, hole barrier 1.48 eV, dipole +2.49 eV and work of separation 0.37 J/m², with a bare work function of 4.84 eV for IrGe₄ and Ge–S nearest across (its joined cell's furthest atom, of Ge, moved 1.20 Å)", "another pair of endings ties with the first, in this ranking or in the potential's alone, so its values could have come first"], "bonding": "shortest distance across 2.31 Å (Ge–S, the film's atom first); contacts within 1.17 times their covalent radii and 0.7 Å of both atoms' shortest: Ge–S 1.1 per nm² at 2.31 Å, Ge–K 8.5 per nm² at 3.19–3.62 Å, Ir–K 4.3 per nm² at 3.45–3.71 Å", "structure": {"cell_A": [[10.416, 0.0, 0.0], [-5.208, 9.021, 0.0], [0.0, 0.0, 48.0]], "symbols": "K S K K S K K S K K S K K S K K S K K S K K S K K S K K S K K S K K S K K S K K S K K S K K S K K S K K S K K S K K S K Ge Ge Ge Ir Ge Ge Ge Ge Ir Ge Ge Ge Ge Ir Ge Ge Ge Ge Ir Ge Ge Ge Ge Ir Ge Ge Ge Ge Ir Ge Ge Ge Ge Ir Ge Ge Ge Ge Ir Ge Ge Ge Ge Ir Ge Ge Ge Ge Ir Ge Ge Ge Ge Ir Ge Ge Ge Ge Ir Ge Ge Ge Ge Ir Ge Ge Ge Ge Ir Ge Ge Ge Ge Ir Ge", "substrate_atoms": 60, "positions_from_the_learned_potential_A": [[2.61, 1.51, 7.1], [0.01, 3.01, 8.15], [-2.59, 4.52, 9.23], [-0.0, 3.01, 11.35], [-2.6, 4.51, 12.39], [2.6, 1.5, 13.46], [-2.6, 4.51, 15.58], [2.6, 1.5, 16.65], [0.0, 3.01, 17.71], [2.6, 1.5, 19.84], [0.0, 3.01, 20.9], [7.81, 4.5, 21.9], [-0.04, 3.05, 24.2], [-5.16, 8.98, 24.95], [2.66, 1.42, 25.95], [0.0, 6.02, 7.1], [-2.6, 7.52, 8.15], [0.01, 0.01, 9.23], [-2.61, 7.52, 11.35], [5.21, 9.02, 12.39], [-0.0, 6.01, 13.46], [5.21, 9.02, 15.58], [0.0, 6.01, 16.65], [-2.6, 7.52, 17.71], [0.0, 6.01, 19.84], [-2.6, 7.52, 20.9], [5.21, 9.02, 21.91], [-2.58, 7.46, 24.01], [-2.59, 4.52, 24.97], [-0.46, 6.25, 26.68], [7.82, 1.51, 7.1], [5.21, 3.01, 8.15], [2.61, 4.52, 9.23], [5.2, 3.01, 11.35], [2.6, 4.51, 12.39], [7.81, 1.5, 13.46], [2.6, 4.51, 15.58], [7.81, 1.5, 16.65], [5.21, 3.01, 17.71], [7.81, 1.5, 19.84], [5.21, 3.01, 20.9], [2.61, 4.51, 21.9], [5.26, 3.06, 24.31], [0.01, 8.99, 25.0], [7.89, 1.39, 25.94], [5.21, 6.02, 7.1], [2.61, 7.52, 8.15], [5.22, 0.01, 9.23], [2.6, 7.52, 11.35], [0.0, 9.02, 12.39], [5.21, 6.01, 13.46], [0.0, 9.02, 15.58], [5.21, 6.01, 16.65], [2.6, 7.52, 17.71], [5.21, 6.01, 19.84], [2.6, 7.52, 20.9], [5.22, 0.01, 21.94], [2.6, 7.44, 24.24], [2.44, 4.57, 25.74], [5.49, 6.15, 26.52], [0.2, 7.98, 40.87], [2.83, 0.81, 40.9], [4.35, 2.74, 40.0], [1.93, 2.83, 39.28], [3.0, 5.05, 39.01], [0.26, 7.47, 38.1], [0.29, 4.33, 38.15], [2.85, 2.12, 37.16], [-1.33, 8.93, 36.72], [1.41, 5.76, 36.35], [0.78, 2.27, 35.42], [3.5, 3.82, 35.42], [4.13, 1.05, 34.52], [0.3, 6.1, 34.1], [1.66, 4.06, 33.67], [-0.11, 8.2, 32.71], [2.33, 0.77, 32.71], [4.34, 2.8, 31.85], [1.88, 2.89, 31.41], [2.88, 5.14, 31.14], [0.88, 7.47, 29.67], [0.23, 4.15, 29.75], [2.9, 2.13, 29.17], [-1.04, 8.97, 29.0], [2.37, 4.53, 28.08], [0.2, 1.97, 40.87], [8.04, 3.82, 40.9], [-0.86, 5.75, 40.0], [-3.28, 5.84, 39.28], [-2.21, 8.06, 39.01], [0.26, 1.46, 38.1], [5.5, 7.34, 38.15], [-2.36, 5.13, 37.16], [-1.33, 2.91, 36.72], [-3.79, 8.77, 36.35], [5.99, 5.27, 35.42], [-1.71, 6.82, 35.42], [-1.08, 4.06, 34.52], [0.3, 0.09, 34.1], [-3.51, 7.09, 33.66], [-0.11, 2.22, 32.73], [7.49, 3.95, 32.82], [-0.75, 5.79, 31.68], [-3.31, 5.96, 31.42], [-2.03, 8.1, 31.0], [0.46, 1.41, 29.71], [5.53, 7.49, 30.09], [-2.45, 4.9, 29.19], [8.78, 2.52, 29.06], [-3.36, 8.62, 28.41], [5.41, 4.98, 40.87], [2.83, 6.83, 40.9], [4.35, 8.76, 40.0], [1.93, 8.85, 39.28], [8.21, 2.04, 39.01], [5.47, 4.46, 38.1], [5.5, 1.33, 38.15], [2.85, 8.13, 37.16], [3.88, 5.92, 36.72], [6.62, 2.76, 36.35], [0.78, 8.28, 35.42], [8.71, 0.81, 35.42], [4.13, 7.06, 34.52], [5.51, 3.1, 34.1], [6.87, 1.07, 33.73], [5.06, 5.24, 32.71], [2.3, 6.86, 32.84], [4.4, 8.78, 31.91], [1.97, 8.98, 31.53], [8.22, 2.18, 31.3], [5.29, 4.79, 29.83], [5.64, 1.45, 30.22], [3.07, 8.99, 29.08], [3.39, 6.49, 29.21], [6.31, 2.93, 28.29]], "relaxed_positions_A": [[2.61, 1.51, 7.1], [0.01, 3.01, 8.15], [-2.59, 4.52, 9.23], [-0.0, 3.01, 11.35], [-2.6, 4.51, 12.39], [2.6, 1.5, 13.46], [-2.6, 4.51, 15.58], [2.6, 1.5, 16.65], [0.0, 3.01, 17.71], [2.6, 1.5, 19.84], [0.0, 3.01, 20.9], [7.81, 4.51, 21.91], [-0.04, 3.07, 24.18], [-5.14, 8.99, 24.98], [2.65, 1.44, 25.94], [0.0, 6.02, 7.1], [-2.6, 7.52, 8.15], [0.01, 0.01, 9.23], [-2.61, 7.52, 11.35], [5.21, 9.02, 12.39], [0.0, 6.01, 13.46], [5.21, 9.02, 15.58], [0.0, 6.01, 16.65], [-2.6, 7.52, 17.71], [0.0, 6.01, 19.84], [-2.6, 7.52, 20.9], [5.21, 9.02, 21.91], [-2.58, 7.46, 24.02], [-2.59, 4.51, 25.02], [-0.42, 6.28, 26.63], [7.82, 1.51, 7.1], [5.21, 3.01, 8.15], [2.61, 4.52, 9.23], [5.2, 3.01, 11.35], [2.6, 4.51, 12.39], [7.81, 1.5, 13.46], [2.6, 4.51, 15.58], [7.81, 1.5, 16.65], [5.21, 3.01, 17.71], [7.81, 1.5, 19.84], [5.21, 3.01, 20.9], [2.6, 4.51, 21.87], [5.27, 3.05, 24.27], [-0.01, 9.01, 25.01], [7.89, 1.38, 25.95], [5.21, 6.02, 7.1], [2.61, 7.52, 8.15], [5.22, 0.01, 9.23], [2.6, 7.52, 11.35], [0.0, 9.02, 12.39], [5.21, 6.01, 13.46], [0.0, 9.02, 15.58], [5.21, 6.01, 16.65], [2.6, 7.52, 17.71], [5.21, 6.01, 19.84], [2.6, 7.52, 20.9], [5.21, 0.0, 21.93], [2.59, 7.47, 24.21], [2.44, 4.62, 25.76], [5.46, 6.14, 26.5], [0.19, 7.98, 40.87], [2.81, 0.81, 40.91], [4.33, 2.74, 40.01], [1.91, 2.83, 39.29], [2.98, 5.05, 39.02], [0.25, 7.47, 38.11], [0.27, 4.33, 38.16], [2.83, 2.12, 37.17], [-1.34, 8.93, 36.73], [1.39, 5.76, 36.36], [0.76, 2.26, 35.43], [3.48, 3.81, 35.43], [4.11, 1.05, 34.52], [0.28, 6.1, 34.1], [1.64, 4.07, 33.65], [-0.11, 8.17, 32.68], [2.32, 0.77, 32.7], [4.35, 2.79, 31.87], [1.89, 2.9, 31.37], [2.88, 5.15, 31.13], [0.89, 7.52, 29.65], [0.23, 4.14, 29.74], [2.93, 2.2, 29.16], [-1.03, 9.02, 28.99], [2.36, 4.53, 28.07], [0.19, 1.97, 40.87], [8.02, 3.82, 40.91], [-0.88, 5.75, 40.01], [-3.3, 5.84, 39.29], [-2.23, 8.05, 39.02], [0.25, 1.45, 38.11], [5.48, 7.34, 38.16], [-2.37, 5.12, 37.17], [-1.34, 2.91, 36.73], [-3.81, 8.77, 36.36], [5.97, 5.27, 35.43], [-1.72, 6.82, 35.43], [-1.1, 4.06, 34.52], [0.28, 0.09, 34.1], [-3.51, 7.11, 33.65], [-0.1, 2.19, 32.73], [7.47, 3.93, 32.82], [-0.76, 5.76, 31.67], [-3.29, 5.95, 31.39], [-2.05, 8.11, 30.98], [0.52, 1.41, 29.64], [5.53, 7.5, 30.09], [-2.45, 4.9, 29.17], [8.78, 2.51, 29.08], [-3.33, 8.56, 28.38], [5.39, 4.97, 40.87], [2.81, 6.82, 40.91], [4.33, 8.75, 40.01], [1.91, 8.85, 39.29], [8.19, 2.04, 39.02], [5.45, 4.46, 38.11], [5.48, 1.32, 38.16], [2.83, 8.13, 37.17], [3.86, 5.92, 36.73], [6.6, 2.75, 36.36], [0.76, 8.28, 35.43], [8.69, 0.81, 35.43], [4.11, 7.06, 34.52], [5.49, 3.09, 34.1], [6.85, 1.08, 33.73], [5.06, 5.24, 32.7], [2.3, 6.85, 32.84], [4.39, 8.71, 31.93], [1.98, 8.97, 31.53], [8.23, 2.16, 31.33], [5.3, 4.79, 29.85], [5.64, 1.43, 30.27], [3.03, 9.01, 29.11], [3.36, 6.51, 29.21], [6.28, 2.9, 28.28]], "largest_force_eV_per_A": 0.065}, "notes_on_the_results": {"warnings": ["The joined cell has rearranged, moving an atom of Ge in IrGe₄ by 1.6 Å, and another search could end elsewhere.", "Alone, the slab of IrGe₄ has rearranged, moving an atom of Ir by 1.6 Å. Its bare levels are that slab's, and the work is measured against it."]}, "run_times": ["structure search with the learned potential PET-MAD and D3 (135 atoms): 290 s on 16 vCPUs (AMD EPYC).", "r²SCAN+rVV10 potentials and edges of a bulk crystal in our DFT code (3 atoms): 11 s on 16 vCPUs (AMD EPYC).", "HSE06 band edges of a bulk crystal in our DFT code (3 atoms): 8 s on 16 vCPUs (AMD EPYC).", "r²SCAN+rVV10 relaxation of a slab in our DFT code, 7 runs (60 to 135 atoms): 29 to 789 s each on 16 vCPUs (AMD EPYC, Intel Xeon).", "r²SCAN+rVV10 single point of a slab in our DFT code, 3 runs (135 atoms): 216 to 247 s each on 60 vCPUs (Intel Xeon).", "r²SCAN+rVV10 single point of a slab in our DFT code, 4 runs (60 to 75 atoms): 89 to 206 s each on 16 vCPUs (AMD EPYC, Intel Xeon)."]}